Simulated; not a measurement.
{"reaction": "Si(OCH3)4 + H → Si(OCH2)(OCH3)3 + H2", "what": "Abstraction in the gas: H takes H from C.", "about": "One reaction of two uncharged molecules in the gas. The first is a precursor for atomic layer or chemical vapour deposition, a fragment of one or the product of its earlier exchanges, and the other a co-reactant, etchant, by-product or radical that it may meet. Such reactions run where doses overlap, and are only analogues of those on a surface. The reaction was listed by rule, so the same pair may react faster in another way, and its molecules may never have been made. Each is taken as a monomer, though some, such as BH3 and many of Al's, dimerise. Formulas show which atoms are joined, and no multiple bonds.", "method": {"program": "PySCF 2.15.1, in Gaussian basis sets with density fitting. Elements beyond Kr have scalar-relativistic core potentials, and lighter ones no relativity.", "search": "The learned potential OrbMol-v2 searched each molecule's shapes, conformers and spins. It sought the path from random guesses with the bonds half made, and by drawing the free molecules together, and followed each saddle down on both sides. Isomers of one complex are taken to interconvert freely.", "structures": "The lowest few forms of each molecule and the lowest path's saddles were relaxed in ωB97X-D3(BJ), in def2-TZVP with def2-SVP on C and H. So were that path's intermediates, and the reactants' complex and the deepest one where the potential binds them by over 34 kJ/mol, in one whole spin. That functional also gave the harmonic vibrations (by finite differences), the dipoles, the Mayer bond orders and the Hirshfeld charges, whose free atoms are spherical, spin-restricted Hartree–Fock ones.", "energies": "Single points on those structures in def2-TZVPD, with no counterpoise correction. ωB97M-V is the main method, and each molecule has the spin that is lowest in it. Open shells are unrestricted, and so is a singlet saddle, pair's complex or molecule with a partly filled d shell, where ωB97X-D3(BJ) finds that lower. Those states were tested for stability only in that functional, from which the others start. The d⁰ molecules of Cr, Ru and Os were tested too, unless a doubt says otherwise, but are taken as open shells only where all four functionals prefer that by 8 kJ/mol or more, since exact exchange favours it. Other singlet molecules are restricted and untested. r²SCAN has no exact exchange, and usually puts barriers too low. Spin–orbit coupling is left out, but for the levels of free O, OH and halogen atoms, which are from separate first-order PBE0 runs in our DFT code.", "thermal_terms": "Ideal gases at 1 bar, of rigid rotors with unscaled harmonic vibrations, each in one conformer. The entropy of modes under about 100 cm⁻¹ is damped by Grimme's formula. All the methods share these terms.", "rates": "Transition-state theory from the free reactants over each saddle, with Eckart's tunnelling. That is in series with their meeting, as hard spheres 5 Å across, and with the products' parting, by detailed balance with such a meeting (or for a single product, with its falling apart at kT/h). They're forward rates, in the limit of high pressure, with any complex in a steady state. An error of 10 kJ/mol changes one eightfold at 300 °C. The shared entropies' error can be tenfold too, and isn't in the spread."}, "known_errors": ["Against measurements on small molecules, ωB97M-V missed three of our five marks. Its reaction enthalpies are off by 7 kJ/mol on average (8%) in 27 cases with no transition metal, which passed, and by 20 (24%) in 14 with one, which missed. Its 16 rates of abstraction are off threefold on average, which passed. Its 12 other rates are off twentyfold, and their changes between like cases by 106%, which missed. The worst are its only two of transition metals: Ti(NMe2)4 with NH3 is ten million times too slow, for no known reason, and Fe(CO)4 with H2, which changes spin, 20,000 times too fast. Its 20 activation energies are off by 7 kJ/mol (42%), which missed. In that order CCSD(T), which lacks that Ti case, is off by 6%, 16%, elevenfold, eightfold and 21%. Four more cases have no calculated rate. Nearly all the rates are of silanes and germanes, and none is of Mo, W, Ru, Rh or Ir, nor of an exchange between centres, a silylation, an addition to an oxo or a transfer of O.", "In 47 random cases with a rate, most of them small, a separate search from other random starts gave one over ten times higher in 1 (2%), by 300,000 times, and over ten times lower in 2.", "DFT refines only the potential's lowest saddle for a stage, unless that fails. "], "molecules": {"Si(OCH3)4": {"spin": "singlet", "reacting_bonds": ["C–H 1.10 Å, order 0.97"], "charges_e": ["C -0.02"], "dipole_D": 0.01, "symmetry_number": 2}, "H": {"spin": "doublet", "dipole_D": 0.0, "symmetry_number": 1}, "Si(OCH2)(OCH3)3": {"spin": "doublet", "dipole_D": 0.92, "symmetry_number": 1}, "H2": {"spin": "singlet", "reacting_bonds": ["H–H 0.76 Å, order 1.00"], "dipole_D": 0.0, "symmetry_number": 2}}, "reaction_enthalpy_at_298_K_kJ_mol": {"ωB97M-V": -27.0, "PW6B95-D3(BJ)": -30.7, "PBE0-D3(BJ)": -24.9, "r²SCAN-D4": -43.0, "range": "18.1 kJ/mol, 58% of their mean size", "signs": "agree"}, "of_which_zero_point_kJ_mol": -11.3, "reaction_entropy_at_298_K_J_mol_K": 31.7, "ωB97M-V_reaction_free_energy_at_1_bar_kJ_mol": {"100 °C": -39.2, "200 °C": -43.0, "300 °C": -47.1, "400 °C": -51.3}, "paths": [{"whole_spin": "doublet", "tries": 176, "path": "The lowest found. A lower one may exist.", "stages": [{"saddle_between": "the reactants' complex and the products' complex, by descents on the potential, whose saddle is like this one", "imaginary_mode_cm-1": "1414i", "enthalpy_over_the_free_reactants_at_298_K_kJ_mol": {"ωB97M-V": 27.0, "PW6B95-D3(BJ)": 17.4, "PBE0-D3(BJ)": 13.3, "r²SCAN-D4": -2.9, "range": "29.9 kJ/mol, 197% of their mean size", "signs": "differ"}, "of_which_zero_point_kJ_mol": -6.0, "entropy_at_298_K_J_mol_K": -90.9, "parting": ["C–H 1.34 Å, order 0.51"], "forming": ["H–H 0.97 Å, order 0.49"], "charge_on_the_first_reactants_atoms_e": 0.04, "spin_on_them": 0.57, "structure_Å": "C 0.00 0.00 0.00; H 0.03 0.66 0.88; H 1.00 -0.04 -0.46; H -0.71 0.42 -0.73; O -0.36 -1.32 0.37; Si -1.79 -1.67 1.07; O -3.06 -1.56 0.06; C -3.24 -2.44 -1.04; H -2.39 -2.38 -1.74; H -4.16 -2.13 -1.57; H -3.35 -3.48 -0.71; O -2.02 -0.63 2.29; C -3.20 -0.62 3.09; H -4.10 -0.49 2.46; H -3.13 0.22 3.79; H -3.29 -1.56 3.66; O -1.71 -3.24 1.55; C -0.68 -3.74 2.33; H -0.73 -4.84 2.41; H 0.32 -3.36 2.08; H -0.87 -3.33 3.60; H -1.06 -3.01 4.49"}]}], "rates": {"°C": [100, 200, 300, 400], "log10_rate_constant_cm3_per_molecule_and_s": {"ωB97M-V": [-14.3, -13.5, -13.0, -12.5], "PW6B95-D3(BJ)": [-13.0, -12.5, -12.1, -11.8], "PBE0-D3(BJ)": [-12.5, -12.1, -11.7, -11.5], "r²SCAN-D4": [-10.7, -10.6, -10.5, -10.4], "range": [3.6, 2.9, 2.5, 2.1]}, "ωB97M-V_log10_chance_per_collision": [-5.7, -4.9, -4.4, -4.0], "ωB97M-V_limited_at_300_°C_by": "a saddle", "ωB97M-V_tunnelling_factor_at_the_highest_saddle": [3.9, 2.3, 1.8, 1.5]}, "run_times": ["search over shapes, conformers and spins, with the learned potential OrbMol-v2, 3 runs (2 to 21 atoms): 12 to 131 s each on 4 vCPUs (AMD EPYC, Intel Xeon).", "ωB97X-D3(BJ) relaxations and vibrations, and single points in four functionals, in PySCF, 2 runs (20 to 21 atoms): 1,217 to 2,767 s each on 8 vCPUs (AMD EPYC).", "ωB97X-D3(BJ) relaxations and vibrations, and single points in four functionals, in PySCF, 2 runs (1 to 2 atoms): 3 to 8 s each on 4 vCPUs (AMD EPYC).", "search for a reaction's path, with the learned potential OrbMol-v2, 2 runs (22 atoms): 505 to 625 s each on 16 vCPUs (AMD EPYC).", "ωB97X-D3(BJ) saddle search and vibrations, and single points in four functionals, in PySCF (22 atoms): 2,841 s on 8 vCPUs (AMD EPYC)."]}